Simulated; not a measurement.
{"property": "nucleation of a metal on a surface: a small cluster, flat against heaped", "metal": "Ru", "atoms": 5, "substrate": "α-cristobalite SiO₂(101) with 4.9 NH₂ per nm²", "series": ["Ru clusters on α-cristobalite SiO₂(101) with 4.9 NH₂ per nm², by the number of atoms", "Clusters of 5 atoms on α-cristobalite SiO₂(101) with 4.9 NH₂ per nm², by the metal", "Clusters of 5 Ru atoms, by the substrate"], "slab": "The slab was cut from the bulk crystal, with two sheets of tetrahedra. Its lowest layers are held at the bulk's places, and their cut bonds are capped with H. Its top was annealed with the learned potential PET-MAD-S 1.6, and r²SCAN+rVV10 then chose among several forms. Its cell has 120 atoms. Its top sheet keeps the crystal's tilts. So a structure in which the slab's atoms have moved far can count some of that gain as binding.", "method": "Plane-wave PAW DFT, with a dipole correction, a 2×2 k-mesh and 0.03 eV of Gaussian smearing, from which the energies are extrapolated to none. r²SCAN+rVV10 (cutoff 570 eV) chose the structures. PBEsol (510 eV) and rev-vdW-DF2 (510 eV) relaxed those again wherever they give a value, with no wider search. All are on r²SCAN+rVV10's lattice. In the DFT code each final energy had a search for lower electronic states with collinear spins, which doesn't try every magnetic order. There is no spin–orbit, zero-point or thermal term, and no vibrations were calculated. The free atom is in each method's lowest state, which needn't be the real atom's.", "search": "The learned potentials PET-MAD-S v1.6.0 and PET-OMat-S v1.0.0 (with D3) and a third one relaxed 650 random, grown and altered starts, some of them as deep as the lone adatom, and any that split or came within 4.3 Å of its periodic image was dropped. r²SCAN+rVV10 at 450 eV on a 1×1 k-mesh shifted off Γ began to relax 44 of their low structures, and went on with 12, of which 5 had the full settings. A potential also chose some of the relaxations' steps, but every structure here ends on DFT's own forces (at most 0.06 eV/Å, or 0.08 in the other relaxed methods).", "definitions": "A cluster is heaped if an atom sits on top of others, or stands over 1.2 Å above one and clearly further from the slab, so an upright one counts. Any other is called flat, and can be tilted, puckered or even three-dimensional. Either may be a saddle. One under which a bond of the slab has parted counts apart, as reacted. Reactions, alloying and defects weren't searched for. But for their difference, the energies are of the lower of flat and heaped, and a positive binding is a gain.", "known_errors": "This method missed our own marks against measurements. In r²SCAN+rVV10, dimers' binding on metals had a median error of 47% (0.09 eV; always guessing the measured median gives 34%), too strong in 6 of 14, with the right sign in 10 of 11 changes over 0.1 eV. Lone atoms' binding, nearly all on metals, had a median error of 26% (0.53 eV; always guessing the measured median gives 15%), too strong in 21 of 26, with the right sign in 48 of 62 changes over 0.1 eV. Whether the flat cluster of six is the lower gave the observed wetting in 50 of 59 pairs, and wrongly said 'wets' in 9 and 'does not wet' in 0, while guessing that metals alone are wetted gets 50. No nitride, silica or passivated face was among these. A search of twice the effort from another seed, on 25 random pairs of this sort, ended over 0.1 eV lower for 8 of 129 structures and as much higher for 1 (by at most 1.2 eV, or 11% of that one's binding against free atoms). It found 6 forms that the first hadn't, and missed 3. With a denser mesh (and a metal one layer thicker) or a wider sheet, the binding per atom of 12 clusters of four against free atoms moved by at most 0.09 eV (2%). Heaped less flat moved by at most 0.11 eV (10% of its mean size), but for one case whose new search missed the lowest heap, by 2.0 eV.", "doubts": ["Some of these results are doubtful; see the notes after them."], "note": "Its flat form's atoms differ in height by 1.5 Å, so that form isn't a level layer. Its heaped form reaches 1.0 Å deeper than the flat one, into the surface or a hollow of it, and so isn't a mound on top.", "energies_eV": {"heaped less flat, for the whole cluster (positive if flat is lower)": {"r²SCAN+rVV10": -1.92, "PBEsol": -2.39, "rev-vdW-DF2": -2.1}, "binding per atom, against lone adatoms": {"r²SCAN+rVV10": 1.75, "PBEsol": 1.57, "rev-vdW-DF2": 1.72}, "binding of the last atom, against a lone adatom": {"r²SCAN+rVV10": 3.17, "PBEsol": 3.65, "rev-vdW-DF2": 3.23}, "energy per atom over the bulk metal": {"r²SCAN+rVV10": 3.09, "PBEsol": 3.08, "rev-vdW-DF2": 3.01}, "binding per atom, against free atoms": {"r²SCAN+rVV10": 3.58, "PBEsol": 4.69, "rev-vdW-DF2": 4.15}, "binding against two clusters, of 3 and 2 atoms": {"r²SCAN+rVV10": 3.98, "PBEsol": 4.71, "rev-vdW-DF2": 4.96}}, "agreement_on_the_sign": {"heaped less flat, for the whole cluster (positive if flat is lower)": "all 3 methods agree", "binding per atom, against lone adatoms": "all 3 methods agree"}, "structures_in_r²SCAN+rVV10": {"surface_cell_ang": [[12.86, 0.0], [-2.05, 12.69]], "flat": {"shape": "planar", "raised_atoms": 0, "distances_between_neighbours_ang": [2.23, 2.26, 2.31, 2.37, 2.42, 2.53, 3.21], "each_atom's_nearest_in_the_slab_ang": ["N 2.18", "N 2.36", "N 1.99", "N 2.33, O 2.62", "Si 2.35, N 2.40"], "heights_over_the_clean_slab's_highest_atom_but_H_ang": [-0.1, 0.74, 1.37, 1.01, 0.41], "largest_move_of_a_slab_atom_but_H_ang": 2.31, "bader_charge_e": 0.09, "atoms'_Hirshfeld_moments_muB": [-1.0, 0.8, 0.9, 1.8, -0.5], "moment_of_the_cell_muB": 2.0, "highest_filled_and_lowest_empty_level_on_the_mesh_from_the_vacuum_eV": [-3.09, -2.42], "binding_within_the_cluster_lifted_off_and_frozen_eV": 13.27, "binding_of_that_frozen_cluster_to_the_slab_eV": 2.71, "distance_to_its_periodic_image_ang": 8.5, "atoms_from_its_middle_ang": ["Ru 0.80 1.67 -0.78", "Ru -1.04 0.74 0.05", "Ru 0.27 -1.14 0.69", "Ru -2.23 -1.23 0.32", "Ru 2.20 -0.04 -0.28"], "nearest_slab_atoms_ang": ["N 0.45 -2.24 -0.96", "N 1.13 3.81 -0.56", "N -3.98 -2.56 -0.44", "Si 1.37 -0.97 -2.28", "N -2.57 2.31 -0.84", "N 4.55 0.22 -0.62", "H 1.07 -3.01 -0.73", "H -0.44 -2.65 -1.26", "H 1.89 3.88 0.11", "O -2.53 -1.42 -2.28", "H 0.31 4.26 -0.18", "H -3.67 -3.48 -0.14", "H -3.43 1.95 -0.44", "O 1.60 2.85 -3.13", "H 4.78 0.84 0.15", "H 5.00 -0.68 -0.41", "H -2.41 3.24 -0.46", "H -4.89 -2.38 -0.03", "Si 1.49 4.19 -2.23", "O -1.59 0.98 -3.04", "Si -3.89 -2.27 -2.17", "O 2.00 0.18 -3.46", "Si -2.50 2.20 -2.59", "Si 2.60 1.63 -3.62", "O 2.33 -2.26 -2.82", "H 4.11 -2.72 -1.06"]}, "heaped": {"shape": "three-dimensional", "raised_atoms": 2, "distances_between_neighbours_ang": [2.28, 2.28, 2.32, 2.33, 2.44, 2.48, 2.57, 2.64, 3.22, 3.28], "each_atom's_nearest_in_the_slab_ang": ["N 2.27", "N 2.16, Si 2.35", "N 2.12", "O 2.29, Si 2.32, O 2.34, O 2.46", "N 2.32"], "heights_over_the_clean_slab's_highest_atom_but_H_ang": [0.84, 0.74, 0.96, -1.11, 0.67], "largest_move_of_a_slab_atom_but_H_ang": 2.05, "bader_charge_e": 0.06, "atoms'_Hirshfeld_moments_muB": [0.0, 1.1, -1.2, 0.2, -0.1], "moment_of_the_cell_muB": 0.0, "highest_filled_and_lowest_empty_level_on_the_mesh_from_the_vacuum_eV": [-3.23, -2.31], "binding_within_the_cluster_lifted_off_and_frozen_eV": 14.2, "binding_of_that_frozen_cluster_to_the_slab_eV": 3.71, "distance_to_its_periodic_image_ang": 10.0, "atoms_from_its_middle_ang": ["Ru -1.44 0.70 0.42", "Ru 0.69 1.52 0.32", "Ru -0.57 -1.44 0.54", "Ru -0.23 -0.13 -1.53", "Ru 1.55 -0.65 0.25"], "nearest_slab_atoms_ang": ["N -0.51 -3.23 -0.60", "N 0.60 3.65 0.02", "N -3.41 1.21 -0.58", "O 0.92 -1.07 -3.27", "Si 0.18 -2.32 -2.14", "N 3.74 -1.09 -0.36", "O 0.63 1.54 -2.94", "Si 0.63 2.77 -1.66", "O -2.41 -0.39 -2.63", "H -3.53 2.21 -0.40", "Si 1.68 0.36 -3.39", "H -0.25 4.05 0.39", "H -1.42 -3.64 -0.81", "H 0.09 -3.97 -0.26", "H 3.81 -2.11 -0.33", "H 4.33 -0.72 0.38", "H 1.40 4.22 0.26", "H -4.19 0.74 -0.14", "O -1.14 -2.68 -3.12", "O 2.12 3.40 -1.98", "O 3.06 0.45 -2.52", "Si -3.34 0.90 -2.32", "Si -2.58 -1.99 -3.02"]}}, "lone_adatom": {"binding_against_the_free_atom_eV": {"r²SCAN+rVV10": 1.83, "PBEsol": 3.12, "rev-vdW-DF2": 2.43}, "in_r²SCAN+rVV10": {"each_atom's_nearest_in_the_slab_ang": ["N 2.09, N 2.18, N 2.23, O 2.27, Si 2.37"], "heights_over_the_clean_slab's_highest_atom_but_H_ang": [-0.62], "largest_move_of_a_slab_atom_but_H_ang": 0.5, "bader_charge_e": 0.01, "atoms'_Hirshfeld_moments_muB": [0.0], "moment_of_the_cell_muB": 0.0, "highest_filled_and_lowest_empty_level_on_the_mesh_from_the_vacuum_eV": [-2.27, -0.69]}}, "free_atom's_unpaired_electrons": {"r²SCAN+rVV10": 4.0, "PBEsol": 4.0, "rev-vdW-DF2": 4.0, "HSE06+D3(BJ)": 4.0}, "bulk_metal_cohesive_energy_eV": {"r²SCAN+rVV10": 6.67, "PBEsol": 7.77, "rev-vdW-DF2": 7.16}, "clean_slab_in_r²SCAN+rVV10": {"band_edges_from_the_vacuum_on_a_2x2_mesh_through_Gamma_eV": [-5.94, -0.5]}, "other_runs": "Those of the lone adatom, the clean slab and the other references are in this pair's record of two atoms, and each smaller cluster's in its own.", "notes_on_the_results": {"doubts": ["Under the lone adatom, a slab atom over 4.5 Å away moved by 1.7 Å, so its energy may include a change of the surface itself.", "The lone adatom lies 0.6 Å below the slab's highest atom but H, and so in the surface or a hollow of it.", "Under the flat cluster of 4, a slab atom over 4.5 Å away moved by 1.1 Å, so its energy may include a change of the surface itself.", "Under the heaped cluster of 4, a slab atom over 4.5 Å away moved by 1.4 Å, so its energy may include a change of the surface itself.", "Under the flat cluster, a slab atom over 4.5 Å away moved by 0.4 Å, so its energy may include a change of the surface itself.", "Under the heaped cluster, a slab atom over 4.5 Å away moved by 1.6 Å, so its energy may include a change of the surface itself.", "An atom of the heaped cluster lies 1.1 Å below the slab's highest atom but H, and so in the surface or a hollow of it.", "The lowest clusters of 3 and 4 lie at another depth than this size's, by over 1.5 Å. So a binding that counts from such a one includes a change of place, and can be large and of either sign.", "With 2, 3 and 4 Ru a reacted structure lies lower in r²SCAN+rVV10, so the intact ones that the energies use are only metastable.", "The program questioned the state or energy of the lone adatom in HSE06+D3(BJ) (dispersion_reference_change) and the heaped cluster in r²SCAN+rVV10 (unconfirmed_state)."]}, "run_times": ["relaxations with a learned potential, and not DFT, 4 runs (125 atoms): 1 to 35 s each on one shared H100.", "search for a cluster's structures on the learned potential PET-MAD-S v1.6.0 (125 atoms): 1,372 s on 8 vCPUs (Intel Xeon).", "search for a cluster's structures on the learned potential PET-OMat-S v1.0.0 (125 atoms): 941 s on 8 vCPUs (Intel Xeon).", "r²SCAN+rVV10 points of a first look at a cluster (first steps chosen on PET-MAD-S v1.6.0, corrected to them), in the DFT code, 10 runs (125 atoms): 248 to 1,263 s each on 8 vCPUs (AMD EPYC, AMD EPYC 9755, Intel Xeon).", "r²SCAN+rVV10 points of a first look at a cluster (first steps chosen on PET-OMat-S v1.0.0, corrected to them), in the DFT code, 9 runs (125 atoms): 280 to 1,480 s each on 8 vCPUs (AMD EPYC, AMD EPYC 9755, Intel Xeon).", "r²SCAN+rVV10 points of a first look at a cluster, in the DFT code, 7 runs (125 atoms): 287 to 1,574 s each on 8 vCPUs (AMD EPYC, AMD EPYC 9755, Intel Xeon).", "r²SCAN+rVV10 points that relax a cluster (first steps chosen on PET-MAD-S v1.6.0, corrected to them), in the DFT code (125 atoms): 139 s on 8 vCPUs (Intel Xeon).", "r²SCAN+rVV10 points that relax a cluster (first steps chosen on PET-OMat-S v1.0.0, corrected to them), in the DFT code, 2 runs (125 atoms): 482 to 1,023 s each on 8 vCPUs (AMD EPYC 9755, Intel Xeon).", "r²SCAN+rVV10 points that relax a cluster, in the DFT code, 4 runs (125 atoms): 326 to 546 s each on 8 vCPUs (AMD EPYC, AMD EPYC 9755, Intel Xeon).", "r²SCAN+rVV10 points that relax a cluster, with the search for lower states (first steps chosen on PET-MAD-S v1.6.0, corrected to them), in the DFT code (125 atoms): 2,819 s on 16 vCPUs (Intel Xeon).", "r²SCAN+rVV10 points that relax a cluster, with the search for lower states, in the DFT code, 2 runs (125 atoms): 969 to 7,394 s each on 16 vCPUs (AMD EPYC, Intel Xeon Platinum 8488C).", "search for a cluster's structures at the lone adatom's depth, on the learned potential PET-MAD-S v1.6.0, 3 runs (125 atoms): 360 to 526 s each on 16 vCPUs (AMD EPYC, Intel Xeon).", "search for a cluster's structures at the lone adatom's depth, on the learned potential PET-OMat-S v1.0.0, 3 runs (125 atoms): 245 to 302 s each on 16 vCPUs (AMD EPYC, Intel Xeon).", "r²SCAN+rVV10 points of a first look at a cluster (first steps chosen on PET-MAD-S v1.6.0, corrected to them), in the DFT code, 10 runs (125 atoms): 26 to 45 s each on one H100.", "r²SCAN+rVV10 points of a first look at a cluster (first steps chosen on PET-OMat-S v1.0.0, corrected to them), in the DFT code, 8 runs (125 atoms): 29 to 53 s each on one H100.", "r²SCAN+rVV10 points that relax a cluster (first steps chosen on PET-MAD-S v1.6.0, corrected to them), in the DFT code, 3 runs (125 atoms): 43 to 78 s each on one H100.", "r²SCAN+rVV10 points that relax a cluster (first steps chosen on PET-OMat-S v1.0.0, corrected to them), in the DFT code, 2 runs (125 atoms): 23 to 40 s each on one H100.", "r²SCAN+rVV10 points that relax a cluster, with the search for lower states (first steps chosen on PET-MAD-S v1.6.0, corrected to them), in the DFT code, 2 runs (125 atoms): 69 to 110 s each on one H100.", "PBEsol points that relax a cluster, with the search for lower states (first steps chosen on PET-MAD-S v1.6.0, corrected to them), in the DFT code, 2 runs (125 atoms): 44 to 61 s each on one H100.", "rev-vdW-DF2 points that relax a cluster, with the search for lower states (first steps chosen on PET-MAD-S v1.6.0, corrected to them), in the DFT code, 2 runs (125 atoms): 67 to 68 s each on one H100.", "r²SCAN+rVV10 single points of a cluster lifted off its slab, with the search for lower states, in the DFT code, 2 runs (5 atoms): 26 to 30 s each on one H100."]}